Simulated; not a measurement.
{"formula": "GdSeBr", "space_group": "Pmmn", "property": "refractive index and optical absorption", "method": {"name": "r²SCAN+rVV10 by independent particles, moved to HSE06's gap, without excitons, local fields, phonons or spin–orbit coupling", "program": "dft", "known_error": "We have no test on magnets, and in our tests on 54 other crystals with direct gaps over 1.2 eV, it missed the refractive index measured below the gap by 3% on average."}, "notes": ["In a magnet one shift for all transitions is crude, and those within an ion's own shell, which colour many such crystals, are missing. Local fields would lower the index and the absorption most for light polarised perpendicular to its layers. In our tests on four layered semiconductors, that index less the one within the layers was 0.2 to 0.6 too high, so a large birefringence may be half the real one, and a small one many times too small or of the wrong sign. r²SCAN+rVV10 misplaces the f levels of Gd, so the transitions from or to them are unreliable.", "The onsets share the error of HSE06's gap. In our tests on 150 semiconductors to which it gave 1 to 4 eV, HSE06 missed the measured gap by 0.3 eV on average, and was up to about 1 eV too narrow in ionic ones.", "The remaining notes are on the crystal's structure and ground state.", "The gap in r²SCAN+rVV10 is typically 20 to 30% too narrow, by our tests.", "r²SCAN+rVV10 can choose the wrong magnetic order, or give one to a crystal that really has none."], "caution": "The crystal's structure or ground state is in some doubt; see the notes after the results.", "values": {"refractive_index_at_long_wavelengths": 2.24, "electronic_permittivity": 5.02, "refractive_index_at_589_nm": 2.37, "refractive_index_at_589_nm_by_polarisation": {"along a": 2.36, "along b": 2.5, "along c": 2.24}, "birefringence_at_long_wavelengths": 0.187, "birefringence_at_589_nm": 0.26, "abbe_number": 12, "onset_of_direct_absorption_at_1_per_μm_eV": 3.36, "onset_above_band_gap_eV": 0.09, "onset_of_direct_absorption_at_10_per_μm_eV": 3.58, "direct_absorption_at_589_nm_per_μm": 0, "efficiency_of_an_ideal_solar_cell_0.5_μm_thick_by_direct_absorption_percent": 1.9}, "structure": {"origin_choice": 2, "cell": {"a": 4.178, "b": 5.667, "c": 7.94}, "sites": [["Gd", "2a", 0.25, 0.25, 0.1496], ["Se", "2b", 0.25, 0.75, 0.1023], ["Br", "2b", 0.25, 0.75, 0.6082]], "relaxed_in": "r²SCAN+rVV10", "starting_structure": "a guess, made by putting other elements into another crystal's structure, and relaxing or resizing it with learned potentials"}, "ground_state": {"method": "r²SCAN+rVV10", "program": "dft", "energy_above_hull_meV_per_atom": 19, "magnetic_order": "antiferromagnetic"}, "notes_on_the_results": {"notes": ["Every transition is moved up by 0.55 eV, which makes the least direct gap 3.27 eV, as in HSE06. That is also its band gap.", "The transition across r²SCAN+rVV10's least direct gap is forbidden or nearly so: its Kane energy 2|p|²/m is under 0.01 eV. The first transition at that point whose mean Kane energy is 1 eV or more lies 0.71 eV higher.", "The polarisations' onsets lie close together: their spread, from where one reaches 1 per μm to where all do, is 0.01 eV.", "Up to 10 eV, the mean ε₂, smoothed by 0.1 eV, has peaks of 4.4 at 3.8 eV, 6.6 at 4.5 eV, 6.4 at 6.3 eV and 6.2 at 7.6 eV.", "The remaining notes are on the crystal's structure and ground state.", "The crystal's relaxation moved far from the starting structure.", "Another structure of this formula, one built by analogy with a form of GdSBr, in space group P2_1/c, lies 5 meV per atom below the crystal."]}, "run_times": {"this_property": ["HSE06 single point with band energies (12 atoms, 3×3×3 k-mesh, bands at 8 k-points, spin-polarised): 25 s on 16 vCPUs (AMD EPYC).", "r²SCAN+rVV10 single point with independent-particle optics (12 atoms, 128 k-points, 64-point k-mesh for the optics, 196 bands, k·p interpolation between the k-points, spin-polarised): 69 s on 16 vCPUs (Intel Xeon).", "r²SCAN+rVV10 single point with independent-particle optics (12 atoms, 128 k-points, 1 k-point for the optics, 76 empty bands, spin-polarised): 93 s on 16 vCPUs (Intel Xeon).", "Together these used 50 vCPU-minutes."]}}